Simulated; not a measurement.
{"material": "P-3m1 Mg₃Sb₂(0001) on Fd-3m Si(111)", "family": "junctions of semiconductors and insulators", "design": {"substrate": "Si", "film": "Mg3Sb2", "fit": 1}, "method": "One abrupt interface between two stoichiometric slabs in vacuum, at 0 K, with the film strained to the substrate. Indices are on the axes of each space group's standard setting. Each crystal was relaxed beforehand in r²SCAN+rVV10 in VASP. The learned potential PET-MAD ranked its faces and endings, and with D3 chose the arrangement, and but for magnetic metals and some other magnets set the film's thinning and inner displacements and each slab's far face, which DFT holds as they are. r²SCAN+rVV10 in our DFT code (PAW, 480 eV, dipole correction) relaxed up to 6 Å on each side of the interface, and the same atoms of each slab alone, for up to three pairs of endings. The values are those of the pair with the highest work of separation less the cost of its two cuts, which is the potential's. A bare slab of diamond, Si, Ge or SiC is then run again, as a single point, from parallel and opposed spins on its atoms that lack a fourth neighbour. If that lowers it by over 0.02 J/m², the joined cell is run from the same start. A cell that spin lowers by over 0.005 J/m², and leaves with a force of over 0.3 eV/Å, is relaxed again with it, and each cell's lowest state counts. That is done for the first pair of endings, and for any other that trails it by less than the first's bare slabs gain plus 0.15 J/m², and their ranking then counts each joined cell's gain too. Band edges are those of the unstrained bulk crystals in HSE06, plus any spin–orbit shift, lined up by the atoms' potentials in each slab's middle, and followed to the interface along any field there. The spin–orbit shifts of Mg₃Sb₂ are HSE06's own, on that build. They're how far the whole zone's edges move, against the mean potential, when the coupling is turned on.", "check_against_measurements": {"summary": "The valence offsets were compared with published measurements on 103 pairs, whatever face was measured, and the conduction offsets on 40, many of them derived from measured gaps. They were 0.91 and 0.93 eV off (root mean square). Half of the valence offsets were within 0.38 eV, but 19 missed by over 1 eV, and the worst by 3.9 eV. Sorted afterwards, those with a face that is said to be made neutral by a partly filled plane, or with a warning of a field, did no better than predicting no change, and those with a gap of over 6 eV were about 1.2 eV off. The work and the dipole are unchecked. About a fifth of the library was added after this comparison: most of its magnets, ordered alloys and semimetals, every crystal of over 24 atoms, and those with Pr, Nd or a noble gas.", "properties": {"valence offset": {"bar": "missed, with a mean error in a change of 0.92 eV, against a bar of 0.35 and 1.76 for predicting no change", "least_change_taken_as_resolved": "0.95 eV"}, "conduction offset": {"bar": "missed, with a mean error in a change of 0.70 eV, against a bar of 0.35 and 1.42 for predicting no change", "least_change_taken_as_resolved": "0.95 eV"}}}, "known_limit": "Our DFT code often warns that a k-mesh, which is shifted off Γ, lacks the crystal's symmetry. For 107 bulk crystals with that warning, the HSE06 gaps were within 0.1 eV of VASP's. Its effect on the slabs is untested.", "warnings": ["Nothing tests how far the two crystals would react in time, or whether this interface could be grown. Other faces, endings or oxygen contents can give very different values."], "caution": "Some of these results are doubtful; see the notes after them.", "substrate": {"formula": "Si", "space_group": "Fd-3m", "lattice_lengths_A": [5.431, 5.431, 5.431], "face": "(111)", "cells_in_the_ending": 1, "outer_planes_before_relaxing": "Si, Si at 0.8 Å", "hse06_gap_eV": 1.12, "r2scan_rvv10_gap_without_spin_orbit_coupling_eV": 0.72, "spin_orbit_coupling_included": false, "bare_ionisation_energy_eV": 5.17, "bare_electron_affinity_eV": 4.06}, "film": {"formula": "Mg3Sb2", "space_group": "P-3m1", "lattice_lengths_A": [4.559, 4.559, 7.203], "face": "(0001)", "cells_in_the_ending": 1, "outer_planes_before_relaxing": "Mg, Sb at 1.0 Å, Mg at 2.6 Å", "on_the_relaxed_bare_face": "each element's outermost atom lies at a depth of 0.0 Å for Mg and 0.8 Å for Sb", "note": "The lattice lengths are the unstrained crystal's, and the bare levels the strained film's.", "hse06_gap_eV": 0.47, "r2scan_rvv10_gap_without_spin_orbit_coupling_eV": 0.54, "spin_orbit_coupling_included": true, "bare_ionisation_energy_eV": 3.11, "bare_electron_affinity_eV": 2.65}, "fit": "3 cells of Mg₃Sb₂(0001) on 4 of Si(111), with [01-10] along [10-1], in 51.1 Å² and 128 atoms; the film is strained by −2.7% and −2.7% in the plane and +1.7% along its normal", "values": {"valence_offset_eV": 0.49, "conduction_offset_eV": -0.16, "work_of_separation_J_per_m2": 1.45, "shortest_distance_across_A": 2.62, "interface_dipole_eV": -1.57, "alignment": "straddling (type I), with the lower conduction edge in Mg₃Sb₂ and the higher valence edge in Mg₃Sb₂"}, "standard_errors": {}, "definitions": {"valence_offset_eV": "The film's valence edge less the substrate's.", "conduction_offset_eV": "The film's conduction edge less the substrate's.", "work_of_separation_J_per_m2": "The energy to part the interface into two relaxed slabs, with the film still strained.", "shortest_distance_across_A": "The shortest distance between an atom of the substrate and one of the film.", "interface_dipole_eV": "How far joining raises the film's levels against the substrate's, from where a common vacuum level puts them."}, "search": ["the learned potential PET-MAD, with D3's dispersion, relaxed 32 placings, and has a work of separation of 1.62 J/m² for this one", "Si ends, before relaxing and in one cell of its face, in Si, Si at 0.8 Å", "Mg₃Sb₂ ends, before relaxing and in one cell of its face, in Mg, Sb at 1.0 Å, Mg at 2.6 Å", "the far face of Si, away from the interface, is capped with hydrogen, which the count of atoms includes"], "other_endings": [], "bonding": "shortest distance across 2.62 Å (Sb–Si, the film's atom first); contacts within 1.17 times their covalent radii and 0.7 Å of both atoms' shortest: Sb–Si 2.0 per nm² at 2.62 Å, Mg–Si 5.9 per nm² at 2.67–2.68 Å", "structure": {"cell_A": [[7.681, 0.0, 0.0], [-3.84, 6.652, 0.0], [0.0, 0.0, 69.12]], "symbols": "Si Si Si Si Si Si Si Si Si Si Si Si Si Si Si Si H Si Si Si Si Si Si Si Si Si Si Si Si Si Si Si Si H Si Si Si Si Si Si Si Si Si Si Si Si Si Si Si Si H Si Si Si Si Si Si Si Si Si Si Si Si Si Si Si Si H Mg Sb Mg Sb Mg Mg Sb Mg Sb Mg Mg Sb Mg Sb Mg Mg Sb Mg Sb Mg Mg Sb Mg Sb Mg Mg Sb Mg Sb Mg Mg Sb Mg Sb Mg Mg Sb Mg Sb Mg Mg Sb Mg Sb Mg Mg Sb Mg Sb Mg Mg Sb Mg Sb Mg Mg Sb Mg Sb Mg", "substrate_atoms": 68, "positions_from_the_learned_potential_A": [[0.01, 0.0, 8.93], [1.93, 1.11, 9.68], [1.93, 1.11, 12.03], [0.01, 2.22, 12.81], [-0.0, 2.22, 15.16], [0.0, 0.0, 15.94], [0.0, 0.0, 18.29], [1.92, 1.11, 19.08], [1.92, 1.11, 21.43], [0.0, 2.22, 22.21], [0.0, 2.22, 24.56], [0.0, 0.0, 25.35], [3.84, 6.65, 27.71], [1.93, 1.09, 28.49], [1.89, 1.08, 30.85], [0.01, 2.23, 31.68], [0.01, 0.01, 7.43], [-1.91, 3.33, 8.93], [0.01, 4.44, 9.68], [0.01, 4.44, 12.03], [-1.91, 5.55, 12.81], [-1.92, 5.54, 15.16], [-1.92, 3.33, 15.94], [-1.92, 3.33, 18.29], [-0.0, 4.43, 19.08], [-0.0, 4.43, 21.43], [-1.92, 5.54, 22.21], [-1.92, 5.54, 24.56], [-1.92, 3.33, 25.35], [5.75, 3.34, 27.7], [-0.01, 4.43, 28.48], [-0.01, 4.43, 30.83], [-1.93, 5.52, 31.68], [-1.91, 3.33, 7.43], [3.85, 0.0, 8.93], [5.77, 1.11, 9.68], [5.77, 1.11, 12.03], [3.85, 2.22, 12.81], [3.84, 2.22, 15.16], [3.84, 0.0, 15.94], [3.84, 0.0, 18.29], [5.76, 1.11, 19.08], [5.76, 1.11, 21.43], [3.84, 2.22, 22.21], [3.84, 2.22, 24.56], [3.84, 0.0, 25.35], [0.01, 6.65, 27.7], [5.76, 1.12, 28.49], [5.78, 1.11, 30.85], [3.83, 2.21, 31.64], [3.85, 0.01, 7.43], [1.93, 3.33, 8.93], [3.85, 4.44, 9.68], [3.85, 4.44, 12.03], [1.93, 5.55, 12.81], [1.92, 5.54, 15.16], [1.92, 3.33, 15.94], [1.92, 3.33, 18.29], [3.84, 4.43, 19.08], [3.84, 4.43, 21.43], [1.92, 5.54, 22.21], [1.92, 5.54, 24.56], [1.92, 3.33, 25.35], [1.91, 3.31, 27.7], [3.82, 4.42, 28.49], [3.82, 4.45, 30.85], [1.89, 5.55, 31.68], [1.93, 3.33, 7.43], [3.84, 6.64, 61.69], [5.12, 4.42, 60.84], [-1.27, 6.63, 59.11], [3.84, 6.63, 57.49], [5.12, 4.41, 56.43], [3.84, 6.63, 54.55], [5.12, 4.42, 53.49], [-1.28, 6.63, 51.83], [3.84, 6.63, 50.16], [5.12, 4.41, 49.1], [3.84, 6.63, 47.22], [5.12, 4.42, 46.16], [-1.28, 6.63, 44.5], [3.84, 6.63, 42.83], [5.12, 4.41, 41.78], [3.84, 6.63, 39.89], [5.09, 4.37, 38.84], [-1.41, 6.43, 37.17], [3.83, 6.63, 35.66], [-2.42, 4.68, 34.15], [3.84, 2.2, 61.69], [1.28, 6.64, 60.84], [6.41, 2.2, 59.11], [3.84, 2.2, 57.49], [1.28, 6.63, 56.43], [3.84, 2.2, 54.55], [1.28, 6.63, 53.49], [6.4, 2.2, 51.83], [3.84, 2.2, 50.16], [1.28, 6.63, 49.1], [3.84, 2.2, 47.22], [1.28, 6.63, 46.16], [6.4, 2.2, 44.5], [3.84, 2.2, 42.83], [1.28, 6.63, 41.78], [3.84, 2.2, 39.89], [5.09, 0.03, 38.84], [-1.04, 2.19, 37.17], [3.83, 2.2, 34.24], [1.42, 6.37, 34.16], [0.0, 4.42, 61.69], [1.28, 2.2, 60.84], [2.57, 4.42, 59.11], [0.0, 4.42, 57.49], [1.28, 2.2, 56.43], [0.0, 4.42, 54.55], [1.28, 2.2, 53.49], [2.56, 4.42, 51.83], [0.0, 4.42, 50.16], [1.28, 2.2, 49.1], [0.0, 4.42, 47.22], [1.28, 2.2, 46.16], [2.56, 4.42, 44.5], [0.0, 4.42, 42.83], [1.28, 2.2, 41.78], [0.0, 4.42, 39.89], [1.34, 2.2, 38.84], [2.43, 4.62, 37.17], [-0.02, 4.42, 35.66], [0.96, 2.2, 34.16]], "relaxed_positions_A": [[0.01, 0.0, 8.93], [1.93, 1.11, 9.68], [1.93, 1.11, 12.03], [0.01, 2.22, 12.81], [0.0, 2.22, 15.16], [0.0, 0.0, 15.94], [0.0, 0.0, 18.29], [1.92, 1.11, 19.08], [1.92, 1.11, 21.43], [0.0, 2.22, 22.21], [0.0, 2.22, 24.56], [0.0, 0.0, 25.35], [3.84, 6.65, 27.72], [1.92, 1.1, 28.5], [1.9, 1.1, 30.87], [-0.01, 2.23, 31.61], [0.01, 0.01, 7.43], [-1.91, 3.33, 8.93], [0.01, 4.44, 9.68], [0.01, 4.44, 12.03], [-1.91, 5.55, 12.81], [-1.92, 5.54, 15.16], [-1.92, 3.33, 15.94], [-1.92, 3.33, 18.29], [0.0, 4.43, 19.08], [0.0, 4.43, 21.43], [-1.92, 5.54, 22.21], [-1.92, 5.54, 24.56], [-1.92, 3.33, 25.35], [5.75, 3.33, 27.71], [-0.0, 4.43, 28.48], [-0.01, 4.43, 30.85], [-1.91, 5.54, 31.62], [-1.91, 3.33, 7.43], [3.85, 0.0, 8.93], [5.77, 1.11, 9.68], [5.77, 1.11, 12.03], [3.85, 2.22, 12.81], [3.84, 2.22, 15.16], [3.84, 0.0, 15.94], [3.84, 0.0, 18.29], [5.76, 1.11, 19.08], [5.76, 1.11, 21.43], [3.84, 2.22, 22.21], [3.84, 2.22, 24.56], [3.84, 0.0, 25.35], [0.0, 6.65, 27.71], [5.76, 1.11, 28.5], [5.76, 1.1, 30.87], [3.83, 2.21, 31.68], [3.85, 0.01, 7.43], [1.93, 3.33, 8.93], [3.85, 4.44, 9.68], [3.85, 4.44, 12.03], [1.93, 5.55, 12.81], [1.92, 5.54, 15.16], [1.92, 3.33, 15.94], [1.92, 3.33, 18.29], [3.84, 4.43, 19.08], [3.84, 4.43, 21.43], [1.92, 5.54, 22.21], [1.92, 5.54, 24.56], [1.92, 3.33, 25.35], [1.92, 3.32, 27.71], [3.83, 4.43, 28.5], [3.83, 4.44, 30.87], [1.9, 5.53, 31.61], [1.93, 3.33, 7.43], [3.84, 6.63, 61.49], [5.12, 4.41, 60.64], [-1.28, 6.63, 58.91], [3.84, 6.63, 57.3], [5.12, 4.41, 56.24], [3.84, 6.63, 54.35], [5.12, 4.41, 53.29], [-1.28, 6.63, 51.63], [3.84, 6.63, 49.97], [5.12, 4.41, 48.91], [3.84, 6.63, 47.02], [5.12, 4.41, 45.97], [-1.28, 6.63, 44.3], [3.84, 6.63, 42.64], [5.12, 4.41, 41.58], [3.84, 6.63, 39.7], [5.09, 4.38, 38.64], [-1.37, 6.51, 36.99], [3.83, 6.64, 35.45], [-2.41, 4.64, 34.08], [3.84, 2.2, 61.49], [1.28, 6.63, 60.64], [6.4, 2.19, 58.91], [3.84, 2.19, 57.3], [1.27, 6.63, 56.24], [3.84, 2.2, 54.35], [1.28, 6.63, 53.29], [6.4, 2.19, 51.63], [3.84, 2.2, 49.97], [1.27, 6.63, 48.91], [3.84, 2.2, 47.02], [1.28, 6.63, 45.97], [6.4, 2.19, 44.3], [3.84, 2.2, 42.64], [1.27, 6.63, 41.58], [3.84, 2.2, 39.7], [5.1, 0.01, 38.64], [-1.13, 2.2, 36.98], [3.83, 2.21, 34.3], [1.38, 6.41, 34.09], [-0.0, 4.42, 61.49], [1.28, 2.2, 60.64], [2.56, 4.41, 58.91], [-0.0, 4.41, 57.3], [1.27, 2.19, 56.24], [-0.0, 4.41, 54.35], [1.28, 2.2, 53.29], [2.56, 4.41, 51.63], [-0.0, 4.41, 49.97], [1.27, 2.19, 48.91], [-0.0, 4.41, 47.02], [1.28, 2.2, 45.97], [2.56, 4.41, 44.3], [-0.0, 4.41, 42.64], [1.27, 2.19, 41.58], [-0.0, 4.41, 39.7], [1.32, 2.19, 38.64], [2.49, 4.55, 36.98], [-0.01, 4.42, 35.5], [1.01, 2.23, 34.09]], "largest_force_eV_per_A": 0.035}, "spins_of_the_dangling_bonds": ["from a start with opposed spins, and in our DFT code's spheres, the 4 atoms with dangling bonds on Si's joining face keep 0.23 µB, of both signs, when it's bare, and next to none in the joined cell", "spin on the dangling bonds of its joining face lowers Si's bare slab by 0.21 J/m², once it's relaxed again", "starting the dangling bonds with spin lowers the joined cell by next to nothing"], "notes_on_the_results": {"warnings": ["Alone, the slab of Si isn't fully reconstructed, and only its spins keep states out of the depths of its gap. Its bare levels, the dipole and the work may therefore be far from a real surface's, and so may the line-up where the crystals hardly bond.", "The joined cell has next to no gap in r²SCAN, so the offsets depend on how the states there are filled.", "The crystals have begun to react or mix, and the values include that. These atoms have lost at least half of their shortest bonds to their own crystal, and are bonded to the other: 1 Sb of Mg₃Sb₂ (from Mg to Si).", "The dangling bonds' spins were started only in the collinear ways that the method names, on structures that were found without them. r²SCAN often favours magnetism too much, and the real face may have none.", "The comparison with measurements had no search of the whole zone, and took every spin–orbit shift from r²SCAN, so it doesn't test how the edges of Mg₃Sb₂ are found here."]}, "run_times": ["structure search with the learned potential PET-MAD and D3 (128 atoms): 265 s on 16 vCPUs (AMD EPYC).", "r²SCAN+rVV10 potentials and edges of a bulk crystal in our DFT code, 2 runs (2 to 5 atoms): 5 to 9 s each on 16 vCPUs (AMD EPYC, Intel Xeon).", "HSE06 band edges of a bulk crystal in our DFT code, 2 runs (2 to 5 atoms): 6 to 8 s each on 16 vCPUs (AMD EPYC, Intel Xeon).", "r²SCAN+rVV10 relaxation of a slab in our DFT code, 3 runs (60 to 128 atoms): 95 to 1,254 s each on 16 vCPUs (AMD EPYC, Intel Xeon).", "r²SCAN+rVV10 single point of a slab in our DFT code, 3 runs (60 to 128 atoms): 28 to 227 s each on 16 vCPUs (AMD EPYC).", "r²SCAN+rVV10 single point of a slab, from further starts of its spins, in our DFT code, 4 runs (68 to 128 atoms): 85 to 584 s each on 16 vCPUs (Intel Xeon).", "r²SCAN+rVV10 relaxation of a slab, from further starts of its spins, in our DFT code (68 atoms): 358 s on 16 vCPUs (Intel Xeon).", "HSE06 band edges of Si, at listed points and over the zone, in our DFT code (2 atoms): 7 s on 16 vCPUs (AMD EPYC).", "HSE06 band edges of Mg₃Sb₂, at listed points and over the zone, in our DFT code (5 atoms): 10 s on 16 vCPUs (AMD EPYC).", "HSE06 band edges of Mg₃Sb₂ over the zone, without and with spin–orbit coupling, each started from r²SCAN, in our DFT code (5 atoms): 53 s on 16 vCPUs (Intel Xeon)."]}